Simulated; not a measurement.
{"title": "Diffusion of Ir through Ta₂AlC, as an interstitial", "series": ["Guests in Ta₂AlC, between the sites", "Ir in conducting carbides, between the sites"], "method": "Plane-wave PAW DFT in our DFT code, in a neutral periodic cell of the ideal crystal, of fixed size, at 0 K, with no zero-point energy or spin–orbit coupling. The learned potential PET-OMat-S 1.0 proposed starting structures, and gives none of the values. r²SCAN relaxed them with quicker settings: a 2×2×2 k-mesh, a smearing of 0.2 eV, coarser grids, larger cores for a host's late metals, and plane waves that fade out around 390 eV. r²SCAN's energies are single points at those structures, on a 6×6×5 mesh (interpolated from a coarser one) with that cutoff at 570 eV and a search for lower electronic and magnetic states, and are extrapolated from a smearing of 0.1 eV to none. PBEsol, RPBE and optB86b-vdW gave single points on the coarse mesh, with spin only where r²SCAN has moments and with those structures stretched to each one's own lattice, and take r²SCAN's correction for the mesh. Tantalum has 13 valence electrons.", "search": "The potential found 16 forms and tried 57 paths between them. r²SCAN then made 12 relaxations, screened the saddles that could matter by single points, and made 8 climbing-image elastic bands, from bent starts. No saddle's vibrations were calculated. The search lets the guest push out a host atom that stays near, but adds no other defect to the ideal crystal. This is diffusion through the perfect lattice, while in a real film grain boundaries are often much faster.", "definitions": "The migration barrier is the highest saddle of the lowest path found on which the guest can travel without end, over the defect's lowest form. The highest saddle over the guest's own element is the solution energy plus the barrier. The guest comes from face-centred cubic Ir. The host's formation energy takes its carbon from diamond. A relaxation volume is by how much the defect would swell the crystal at a fixed shape (which the bulk modulus also assumes), and directions are on the conventional cell's three axes.", "known_errors": "Interstitials' barriers in compounds haven't been checked against measurements. In tests, a final mesh 1.6 times as dense moved 9 barriers by 0.01 eV on average (0.4% of their size, and 0.03 eV at most), and 21 vacancies' formation energies by 0.03 eV on average (1.4% of their size, and 0.13 eV at most). Cells of twice the size moved 14 barriers by 0.09 eV on average (3.0% of their size, and 0.39 eV at most), and 12 vacancies' formation energies by 0.07 eV on average (2.3% of their size, and 0.29 eV at most). VASP in our DFT code's place moved 7 barriers by 0.01 eV on average (0.3% of their size, and 0.02 eV at most), and 4 vacancies' formation energies by 0.01 eV on average (0.3% of their size, and 0.02 eV at most). The search can miss a lower path or form. Of 53 routes that a test searched again, twice as hard and with other potentials, 4 ended with a saddle or a resting form over 0.1 eV lower, and 2 with one that much higher, by up to 23% of the barrier. ", "host": {"name": "Ta₂AlC", "structure": "layered MAX phase", "space_group": "P6_3/mmc (194)", "r²SCAN lattice constants, Å": [3.076, 3.076, 13.93], "r²SCAN bulk modulus, GPa": 205, "supercell": "128 sites, at least 12.3 Å from their images", "formation energy, eV per atom": {"r²SCAN": -0.62, "PBEsol": -0.58, "RPBE": -0.56, "optB86b-vdW": -0.57}, "r²SCAN mean Bader charges, e": {"Ta": 1.03, "Al": -0.08, "C": -1.97}}, "values": {"migration barrier, eV": {"r²SCAN": 0.5, "PBEsol": 0.5, "RPBE": 0.46, "optB86b-vdW": 0.47}, "solution energy, eV": {"r²SCAN": 0.42, "PBEsol": 0.61, "RPBE": 0.48, "optB86b-vdW": 0.53}, "highest saddle over the guest's own element, eV": {"r²SCAN": 0.92, "PBEsol": 1.11, "RPBE": 0.94, "optB86b-vdW": 1.0}, "directions": "That barrier is for travel within the (0 0 1) plane or any equivalent.", "migration barrier in all three dimensions (an upper bound), eV": {"r²SCAN": 10.25, "PBEsol": 10.01, "RPBE": 9.55, "optB86b-vdW": 9.82}, "agreement": "r²SCAN, PBEsol, RPBE and optB86b-vdW put the migration barrier from 0.46 to 0.50 eV, a spread of 8% of r²SCAN's value."}, "rates": {"about": "Each is log₁₀ of a rate in s⁻¹, as ν exp(−E/kT) with that functional's energy. ν is 1.2 THz, the frequency in a sine-shaped well of the limiting hop's r²SCAN height, length and mass. That leaves out the entropy and the number of equivalent hops, which can add two or more decades, and an error of 0.1 eV is 0.75 decades at 400 °C.", "one interstitial's passages over the highest saddle": {"100 °C": {"r²SCAN": 5.3, "PBEsol": 5.4, "RPBE": 5.9, "optB86b-vdW": 5.8}, "400 °C": {"r²SCAN": 8.3, "PBEsol": 8.4, "RPBE": 8.7, "optB86b-vdW": 8.6}, "800 °C": {"r²SCAN": 9.7, "PBEsol": 9.7, "RPBE": 9.9, "optB86b-vdW": 9.9}}}, "the lowest form, in r²SCAN": {"form": "The guest lies off the sites, 1.76 Å from the nearest.", "guest's nearest atoms' distances, Å": {"Al": [2.28, 2.29, 2.29], "Ta": [2.84, 2.84, 2.84, 2.84, 2.85, 2.85]}, "guest's moment, μB": 0.0, "relaxation volume, Å³": 14.5, "atoms around the guest (x y z from it, Å)": "Al 0.00 -2.28 0.00; Al 1.95 1.20 0.00; Al -1.95 1.20 0.00; Ta 1.53 -0.87 -2.23; Ta -1.53 -0.87 -2.23; Ta 1.53 -0.87 2.23; Ta -1.53 -0.87 2.23; Ta 0.00 1.78 -2.22; Ta 0.00 1.78 2.22; C 0.00 0.02 -3.48; C 0.00 0.02 3.49"}, "the highest saddle, in r²SCAN": {"on a hop in which": "the guest moves 3.04 Å", "guest's nearest atoms' distances, Å": {"Al": [2.31, 2.52, 2.53], "Ta": [2.55, 2.55]}, "guest's moment, μB": 0.0, "relaxation volume, Å³": 14.0, "atoms around the guest (x y z from it, Å)": "Al -2.00 1.15 0.00; Al 2.50 0.33 0.00; Al 0.93 -2.35 0.00; Ta 0.96 -0.58 -2.29; Ta 0.96 -0.58 2.29; Al 0.92 2.89 0.00; Al -2.07 -2.31 0.00; Ta -0.64 2.13 -2.22; Ta -0.64 2.13 2.22; Ta -2.18 -0.54 2.22; Ta -2.18 -0.54 -2.22"}, "path": {"about": "Energies here are r²SCAN's with the quicker settings, over form A, which is the lowest with the final ones. These hops can be repeated without end, and each round advances the guest by 3.08 Å along [1 1 0] on average.", "forms": {"A": {"energy, eV": 0.0, "form": "The guest lies off the sites, 1.76 Å from the nearest."}}, "hops": [{"from": "A", "to": "A", "in which": "the guest moves 3.04 Å", "top, eV": 0.54}]}, "run_times": ["r²SCAN relaxation of the perfect supercell, in our DFT code (128 atoms): 80 s on 16 vCPUs (AMD EPYC).", "r²SCAN single points at the full cutoff, on the fine mesh with a search for lower electronic states, and on the coarse mesh, in our DFT code, 4 runs (128 to 129 atoms): 39 to 59 s each on one H100.", "single points in PBEsol, RPBE, optB86b-vdW, in our DFT code, 2 runs (128 to 129 atoms): 16 to 23 s each on one H100.", "relaxations of a reference crystal or molecule in each functional, in our DFT code, 10 runs (1 to 8 atoms): 6 to 70 s each on 8 vCPUs (AMD EPYC, AMD EPYC 9755).", "a search for forms and paths with the learned potential PET-OMat-S 1.0, which only proposes structures (129 atoms): 1,369 s on 8 vCPUs (AMD EPYC).", "a stretch of the search for the lowest path, which is many r²SCAN relaxations and elastic bands, in our DFT code (129 atoms): 360 s on one H100."]}